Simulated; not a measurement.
{"material": "amorphous Si₅₃Al₃₉Ti₈ oxide", "family": "silicate, aluminate and oxynitride glasses", "design": {"Al": 39, "Mg": 0, "Sr": 0, "La": 0, "Y": 0, "Sc": 0, "Ta": 0, "Ti": 8, "nitrogen": 0}, "nominal_atomic_percent": {"Si": 18.89, "Al": 13.9, "Ti": 2.85, "O": 64.35}, "method": "One small cell of this glass, which a learned potential quenched from the melt. r²SCAN in the DFT code relaxed the atoms without spin, in a cell whose volume the potential had set, and HSE06 was run on the result. A gap lies between a cell's highest filled and lowest empty levels at Γ, so tail and defect states count. The formation energy is from the elements' crystals and O₂ and N₂ molecules, with no correction. The quench is many orders of magnitude faster than any real melt's, and the glass has no hydrogen or pores, so a deposited film may be denser or lighter. This composition may crystallise or unmix when it is really melted.", "check_against_measurements": "None of these values has been checked against measurements.", "atoms_in_the_cell": {"Al": 12, "O": 52, "Si": 15, "Ti": 2}, "shows_crystalline_order": false, "formation_energy_ev_per_atom": -3.011, "r2scan_gap_ev": 4.013, "hse06_gap_ev": 5.371, "relaxation": {"converged": true, "steps": 6, "energy_change_ev": -0.104, "largest_force_left_ev_per_angstrom": 0.032}, "structure_from_the_learned_potential": {"cubic_cell_side_angstrom": 10.441, "positions_angstrom": {"Al": [[8.105, 4.518, 5.532], [9.503, 9.389, 8.0], [6.738, 0.116, 7.649], [6.887, 3.04, 9.3], [6.156, 9.199, 5.408], [8.334, 8.791, 2.059], [0.355, 2.92, 5.178], [8.611, 1.227, 5.843], [10.092, 3.171, 0.706], [9.361, 5.09, 3.088], [6.058, 3.099, 6.778], [5.243, 6.134, 6.498]], "O": [[6.682, 2.158, 0.294], [0.23, 2.928, 6.938], [1.032, 5.959, 7.03], [9.673, 8.038, 6.961], [5.085, 1.299, 2.177], [3.408, 4.993, 10.125], [4.59, 2.426, 6.176], [7.78, 5.511, 3.965], [1.343, 6.376, 0.681], [1.297, 3.741, 0.793], [4.083, 2.445, 10.369], [1.509, 1.045, 8.406], [9.684, 4.042, 4.464], [9.965, 1.386, 4.624], [7.888, 4.431, 9.467], [5.379, 3.912, 1.677], [5.377, 3.789, 8.558], [9.172, 4.685, 1.332], [0.359, 9.303, 9.115], [8.918, 5.537, 6.626], [3.076, 5.171, 2.236], [1.157, 0.594, 2.681], [7.783, 9.468, 8.63], [3.402, 1.306, 4.144], [4.388, 3.805, 4.028], [2.138, 10.274, 0.286], [9.137, 10.052, 2.906], [9.641, 2.141, 2.031], [7.48, 10.302, 5.997], [3.416, 9.746, 2.475], [9.78, 6.337, 8.999], [0.171, 6.281, 3.09], [6.096, 7.348, 5.334], [5.415, 9.121, 9.501], [3.671, 5.409, 6.195], [7.343, 7.993, 3.236], [6.758, 1.817, 7.974], [9.915, 2.432, 9.526], [7.699, 2.75, 5.811], [7.206, 7.142, 9.945], [5.386, 9.961, 4.131], [5.329, 9.624, 7.024], [1.187, 8.528, 2.091], [9.525, 0.715, 7.388], [9.35, 7.512, 1.223], [6.378, 4.796, 6.259], [2.114, 3.286, 5.238], [2.762, 3.546, 8.161], [7.362, 9.443, 0.81], [5.364, 6.1, 3.14], [4.76, 7.22, 7.765], [3.014, 9.278, 8.426]], "Si": [[0.115, 1.862, 8.168], [6.653, 6.72, 3.857], [10.031, 0.913, 2.962], [3.903, 3.677, 9.295], [1.957, 9.903, 1.841], [3.659, 2.683, 4.91], [6.949, 8.723, 9.916], [4.508, 8.726, 8.195], [2.24, 5.027, 0.837], [0.43, 7.162, 1.779], [4.533, 4.756, 2.755], [5.307, 2.397, 1.05], [4.365, 0.34, 3.246], [1.769, 10.056, 9.172], [9.943, 6.489, 7.363]], "Ti": [[2.229, 4.624, 6.789], [8.562, 5.881, 10.23]]}}, "structure_relaxed_by_dft": {"cubic_cell_side_angstrom": 10.441, "positions_angstrom": {"Al": [[8.114, 4.496, 5.51], [9.527, 9.354, 8.02], [6.772, 0.113, 7.659], [6.867, 3.045, 9.317], [6.178, 9.207, 5.389], [8.336, 8.793, 2.063], [0.371, 2.928, 5.188], [8.644, 1.214, 5.839], [10.101, 3.181, 0.707], [9.379, 5.089, 3.067], [6.053, 3.09, 6.764], [5.27, 6.139, 6.524]], "O": [[6.652, 2.135, 0.294], [0.204, 2.897, 6.932], [0.998, 5.91, 7.006], [9.663, 8.004, 6.976], [5.021, 1.307, 2.167], [3.411, 5.031, 10.138], [4.578, 2.423, 6.177], [7.787, 5.507, 3.962], [1.323, 6.381, 0.685], [1.306, 3.748, 0.797], [4.049, 2.475, 10.367], [1.52, 1.043, 8.417], [9.705, 4.052, 4.466], [9.999, 1.393, 4.62], [7.867, 4.438, 9.441], [5.374, 3.922, 1.648], [5.362, 3.8, 8.563], [9.184, 4.694, 1.311], [0.389, 9.289, 9.128], [8.876, 5.511, 6.647], [3.062, 5.165, 2.247], [1.157, 0.613, 2.62], [7.803, 9.467, 8.652], [3.377, 1.286, 4.162], [4.404, 3.771, 4.003], [2.197, 10.272, 0.28], [9.128, 10.065, 2.917], [9.634, 2.163, 2.049], [7.503, 10.299, 5.996], [3.406, 9.702, 2.508], [9.769, 6.315, 9.003], [0.165, 6.296, 3.101], [6.108, 7.348, 5.344], [5.429, 9.162, 9.501], [3.69, 5.437, 6.201], [7.329, 7.999, 3.244], [6.766, 1.825, 7.973], [9.919, 2.414, 9.532], [7.706, 2.729, 5.794], [7.197, 7.141, 9.938], [5.404, 10.004, 4.134], [5.365, 9.615, 7.019], [1.135, 8.551, 2.063], [9.531, 0.683, 7.399], [9.323, 7.512, 1.224], [6.369, 4.779, 6.237], [2.124, 3.305, 5.236], [2.737, 3.608, 8.17], [7.348, 9.456, 0.827], [5.357, 6.09, 3.16], [4.796, 7.222, 7.795], [3.032, 9.277, 8.407]], "Si": [[0.121, 1.847, 8.174], [6.662, 6.714, 3.863], [10.041, 0.917, 2.95], [3.887, 3.715, 9.309], [1.961, 9.89, 1.831], [3.655, 2.678, 4.903], [6.947, 8.728, 9.937], [4.535, 8.732, 8.202], [2.234, 5.047, 0.841], [0.403, 7.162, 1.771], [4.531, 4.755, 2.743], [5.27, 2.402, 1.039], [4.339, 0.334, 3.251], [1.795, 10.054, 9.175], [9.924, 6.452, 7.363]], "Ti": [[2.252, 4.649, 6.773], [8.546, 5.879, 10.217]]}}, "run_times": ["a learned potential's quench at 7 K/ps in LAMMPS, 4 melts to a run, 4 runs (401 atoms): 2,670 to 2,719 s each on 4 vCPUs (Intel Xeon).", "a learned potential's quench of 6 small cells in LAMMPS (81 atoms): 213 s on 4 vCPUs (AMD EPYC).", "r²SCAN relaxation, 6 runs (76 to 81 atoms): 21 to 84 s each on 16 vCPUs (AMD EPYC, Intel Xeon).", "r²SCAN single point, 6 runs (76 to 81 atoms): 6 to 17 s each on 16 vCPUs (AMD EPYC, Intel Xeon).", "HSE06 single point, 6 runs (76 to 81 atoms): 15 to 33 s each on 16 vCPUs (AMD EPYC, Intel Xeon)."]}